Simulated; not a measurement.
{"formula": "RbRa4O5", "space_group": "C2/m", "property": "magnetic ground state among collinear orders", "method": {"name": "r²SCAN", "program": "dft", "known_error": "On oxides and halides that come out as metals without a U in our tests, it told rightly whether a magnet has a net moment or is an antiferromagnet in 25 of 44, and gave moments to 32 of 38 that have no magnetic order."}, "notes": ["The moments are spins alone, and a site's is that within a sphere whose radius is about 0.4 of its atom's shortest bond.", "A label such as O1 counts that element's sites, in the structure's order.", "The values with spin–orbit coupling rest on a further run, with no atom moved and the spins started along c. All the others leave it out.", "Nearly all the compounds of Ra from which the hull is built are copies of like elements' compounds, so a missing competing phase is likelier than usual.", "r²SCAN can give a metal moments that are too large, or that the real one lacks, and can choose the wrong order."], "caution": "Some of these results are doubtful; see the notes after them.", "values": {"magnetic_order": "ferromagnetic", "kind_of_order_is_decided_in_this_method": false, "net_moment_μB_per_formula_unit": 1.0, "magnetisation_T": 0.05, "site_moments_μB": {"O1": 0.21, "O2": 0.15, "O3": 0.24}, "spin_polarisation_at_fermi_level_percent": -100, "whole_band_gap_of_the_insulating_spin_eV": 3.01, "with_spin_orbit": {"sizes_of_spin_moments_μB": {"O": 0.17}, "net_spin_moment_μB_per_formula_unit": 0.86}, "without_it_on_the_same_k_points": {"sizes_of_spin_moments_μB": {"O": 0.2}, "net_spin_moment_μB_per_formula_unit": 1.0}, "list_of_orders": [{"order": "parallel spins", "energy_meV_per_magnetic_atom": 0}, {"order": "spins opposed in all of the O3–O3 pairs at 3.77 Å, all of the O1–O3 pairs at 3.92 Å and all of the O3–O3 pairs at 4.53 Å", "energy_meV_per_magnetic_atom": 1.2}, {"order": "spins opposed in half of the O3–O3 pairs at 3.77 Å, half of the O1–O3 pairs at 3.92 Å and all of the O3–O3 pairs at 4.53 Å", "energy_meV_per_magnetic_atom": 1.6}]}, "structure": {"cell": {"a": 13.514, "b": 4.102, "c": 9.9, "beta": 122.21}, "sites": [["Rb", "2a", 0, 0, 0], ["Ra", "4i", 0.2074, 0, 0.8019], ["Ra", "4i", 0.4039, 0, 0.6109], ["O", "2c", 0, 0, 0.5], ["O", "4i", 0.2095, 0, 0.3197], ["O", "4i", 0.3881, 0, 0.1073]], "relaxed_in": "r²SCAN", "starting_structure": "a guess, made by putting other elements into another crystal's structure, with its cell estimated from like compounds, by learned potentials and a fit to DFT's volumes"}, "ground_state": {"method": "r²SCAN", "program": "dft", "energy_above_hull_meV_per_atom": 31}, "notes_on_the_results": {"notes": ["By their coarse meshes of k-points, the list's energies can be several meV off.", "The polarisation is averaged over about 0.1 eV, and is negative since it favours the minority spin.", "The magnetic order is undecided, since the lowest states are too close to rank with confidence. One of them has opposed spins and no net moment, and the values are for another.", "This is the lowest state found from 14 collinear starts. The list's distances and energies, per O, are from rougher runs with fewer k-points, on the structure relaxed from parallel spins. With the full k-points, and relaxed only where that promised a gain, the best other state lies 0.9 meV per O higher. The list leaves out further states, from +2.0 up.", "It is a half-metal, with its gap in the majority spin. The crystal's carriers and moments are those of holes in its anions' p bands. A functional without exact exchange spreads such holes too far, and so can a hybrid on the same symmetric structure. A real crystal would probably trap them, on single anions or in bonds between two, and not be a magnetic metal."]}}